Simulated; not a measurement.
{"property": "segregation of a dopant, solute or vacancy to a planar fault", "host": "InAs", "host_structure": "zinc-blende", "fault": "intrinsic stacking fault on (1 1 1)", "guest": "C on a site of In, at a charge of +1", "series": ["Guests on sites of In at the intrinsic stacking fault on (1 1 1) in zinc-blende InAs"], "definition": "A segregation energy is that of the cell with the guest at a site, less that with it at the reference, 13.7 Å from the fault's middle. A negative one means that the fault binds the guest. The cell has a uniform background of opposite charge, and no free carriers. The record is for this charge alone, which needn't be the stable one. The fault is polar: in r²SCAN an electron's potential energy steps by +0.029 eV across it, as the height rises towards the cation face. So a positive guest lies 0.029 eV higher anywhere below the fault, until free carriers screen the step. Its energies are shifted to count from the crystal on the other side, with the repeated cell's own field taken out. Every method takes r²SCAN's step, so they agree more than they otherwise would. ", "method": "r²SCAN in VASP 6.6.1, with plane waves and PAW, in a fixed periodic cell of 192 sites, in which the faults lie 28 Å apart and the guest 15.0 Å from its images. The learned potential PET-MAD, which knows no charge, relaxed 20 starts, with the guest or its neighbours pushed off each site. r²SCAN relaxed every atom, from each ideal site, shaken and without symmetry. It took the PAW files As, In and C, and our own optimiser moved the atoms. Any Bader charges are critic2's, on VASP's grid, and any moments are within the PAW spheres. The plane waves had a cutoff of 500 eV, with Gaussian smearing of 0.01 eV, and energies are taken to zero width. The k-mesh was 2×2×1, shifted off Γ. Each final structure was run with and without spin, unless it had closed shells and a gap of over 0.4 eV, and the lower state kept. HSE06 and PBEsol repeated the main sites as single points on r²SCAN's structures, at 500 and 500 eV. The structures were scaled by 0.999 for PBEsol, which brings the pure host to that functional's own volume. HSE06 began from r²SCAN's spin, at the one k-point (¼, ¼, ¼) and with a coarser grid for the orbitals, and its energies add r²SCAN's change from those to its own mesh and grid. There is no spin–orbit coupling, and no vibration or temperature. Neighbours are listed out to 3.24 Å, or to 1.22 times the nearest one's distance if that is more. The clean fault's and the perfect crystal's values are from smaller cells, with their own meshes and cutoffs. VASP's warning BRMIX is harmless where it comes from starting a charged cell with neutral atoms' densities.", "known_errors": "No segregation energy has been checked against a measurement. Wider or longer cells moved ten guests' energies by 0.003 eV (3%) on average, and at most by 0.019. A search with about three times the starts, and harder shakes, changed one of 32 cases drawn at random by over 0.01 eV: an interstitial H, by 0.08. None of those guests had a lone pair. Any checks and tests that are quoted were made in another program, our DFT code, on like cells. On 33 cases in semiconductors, the two programs' segregation energies differed on average by 0.005 eV (2%) in r²SCAN and 0.004 (2%) in HSE06, and at most by 0.04 of 1.5 eV.", "segregation_energy_on_the_site_nearest_the_fault's_middle_eV": {"r2SCAN": 0.023, "HSE06": 0.01, "PBEsol": 0.007}, "agreement": "A method is within 0.01 of zero, so the sign is unsure. They span 0.016, or 120% of their mean size.", "lowest_site_near_the_fault": {"height_ang": 3.99, "segregation_energy_eV": {"r2SCAN": -0.026, "HSE06": -0.029, "PBEsol": -0.03}}, "sites": [{"height_ang": 0.44, "segregation_energy_eV": {"r2SCAN": 0.023, "HSE06": 0.01, "PBEsol": 0.007}, "r2SCAN": {"without_the_guest": {"stacking": "hexagonal", "neighbours_ang": "3 As at 2.656, 1 As at 2.662"}, "neighbours_ang": "3 As at 2.109, 1 As at 2.140", "move_off_the_site_ang": 0.03, "bader_charge_e": -0.8, "gap_on_a_mesh_that_misses_the_band_edges_eV": 0.85}}, {"height_ang": -3.11, "segregation_energy_eV": {"r2SCAN": 0.087, "HSE06": 0.076, "PBEsol": 0.076}, "r2SCAN": {"without_the_guest": {"stacking": "hexagonal", "neighbours_ang": "3 As at 2.656, 1 As at 2.663"}, "neighbours_ang": "3 As at 2.114, 1 As at 2.142", "move_off_the_site_ang": 0.01, "bader_charge_e": -0.8, "gap_on_a_mesh_that_misses_the_band_edges_eV": 0.81}}, {"height_ang": 3.99, "segregation_energy_eV": {"r2SCAN": -0.026, "HSE06": -0.029, "PBEsol": -0.03}, "r2SCAN": {"without_the_guest": {"stacking": "cubic", "neighbours_ang": "4 As at 2.654"}, "neighbours_ang": "4 As at 2.116", "move_off_the_site_ang": 0.01, "bader_charge_e": -0.8, "gap_on_a_mesh_that_misses_the_band_edges_eV": 0.84}}, {"height_ang": 11.07, "segregation_energy_eV": {"r2SCAN": 0.001}, "r2SCAN": {"without_the_guest": {"stacking": "cubic", "neighbours_ang": "4 As at 2.654"}, "neighbours_ang": "1 As at 2.114, 3 As at 2.120", "move_off_the_site_ang": 0.0, "bader_charge_e": -0.8, "gap_on_a_mesh_that_misses_the_band_edges_eV": 0.78}}, {"height_ang": -13.73, "role": "the reference", "stands_at_eV": 0.028, "r2SCAN": {"without_the_guest": {"stacking": "cubic", "neighbours_ang": "4 As at 2.654"}, "neighbours_ang": "1 As at 2.113, 3 As at 2.120", "move_off_the_site_ang": 0.0, "bader_charge_e": -0.8, "gap_on_a_mesh_that_misses_the_band_edges_eV": 0.77}}], "clean_fault_r2SCAN": {"energy_mJ_per_m2": 27.8, "expansion_along_the_normal_ang": 0.015, "volume_for_each_site_ang3": 28.82}, "perfect_crystal_r2SCAN": {"space_group": "F-43m (216)", "unstrained_cell_to_which_the_indices_refer": {"a_ang": 6.131, "b_ang": 6.131, "c_ang": 6.131, "alpha": 90.0, "beta": 90.0, "gamma": 90.0}, "bulk_modulus_at_fixed_shape_and_sites_GPa": 59, "unstrained_gap_on_its_own_denser_mesh_eV": 0.04}, "structures_r2SCAN": {"about": "The atoms are those nearest the guest, in Å from it, with z along the fault's normal.", "cell_ang": [[13.006, -7.509, 0.0], [0.0, 15.018, 0.0], [0.0, 0.0, 28.333]], "at_a_height_of_0.44_ang": ["C 0.000 0.000 0.000", "As -1.724 -0.995 -0.692", "As 0.002 1.993 -0.693", "As 1.727 -0.995 -0.692", "As 0.004 0.000 2.140", "In -2.056 -1.187 -3.436", "In 2.061 -1.187 -3.436", "In 0.002 2.379 -3.437", "In -2.035 -3.671 0.054", "In -4.197 0.074 0.054", "In -2.159 3.601 0.054", "In 2.163 3.600 0.054", "In 4.199 0.073 0.054", "In 2.040 -3.671 0.054", "In -2.123 -1.226 3.414", "In 0.003 2.457 3.413", "In 2.131 -1.227 3.414", "As 0.002 0.001 -4.538"], "at_the_reference": ["C 0.000 0.000 0.000", "As -0.001 0.000 2.113", "As 1.730 1.000 -0.706", "As -0.002 -1.999 -0.707", "As -1.732 0.999 -0.706", "In 2.128 -1.230 3.382", "In -0.001 2.458 3.382", "In -2.131 -1.230 3.383", "In 2.052 1.186 -3.448", "In -0.002 -2.370 -3.449", "In -2.055 1.186 -3.449", "In 4.199 -0.051 0.025", "In 2.054 3.663 0.026", "In -2.145 -3.611 0.026", "In 2.142 -3.613 0.025", "In -4.200 -0.051 0.026", "In -2.058 3.662 0.025"]}, "run_times": ["r²SCAN relaxation of the perfect crystal, in VASP (2 atoms): 139 s on 16 vCPUs (AMD EPYC).", "r²SCAN relaxation of a fault, with single points of it and of the perfect crystal, in VASP, 2 runs (16 to 28 atoms): 176 to 426 s each on 32 vCPUs (AMD EPYC).", "a search of a guest's sites and forms on the learned potential PET-MAD (192 atoms): 91 s on 16 vCPUs (AMD EPYC).", "r²SCAN runs of the wide cell without a guest, in VASP, 2 runs (192 atoms): 1,172 to 2,440 s each on 32 vCPUs (AMD EPYC).", "r²SCAN relaxation and single point of a guest at one site, in VASP, 5 runs (192 atoms): 7,787 to 9,934 s each on 32 vCPUs (AMD EPYC).", "HSE06 single points on r²SCAN's structures, in VASP, 4 runs (192 atoms): 5,337 to 7,491 s each on 32 vCPUs (AMD EPYC).", "PBEsol search for the perfect crystal's volume, in VASP (2 atoms): 15 s on 16 vCPUs (AMD EPYC).", "PBEsol single points on r²SCAN's structures, in VASP, 4 runs (192 atoms): 508 to 591 s each on 32 vCPUs (AMD EPYC)."]}